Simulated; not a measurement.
{"formula": "CaPd5Sn3", "space_group": "Cmcm", "property": "orbital make-up of the electronic states", "method": {"name": "r²SCAN, with Löwdin's projections of the states", "program": "our DFT code", "known_error": "In our tests on 61 crystals, our DFT code and VASP agreed within 0.05 eV on a centre and 1 point on a share nine times in ten, but another choice of orbitals often changes a share by 10 to 60% of itself, and typically moves a centre by 0.1 eV, or by 0.3 for an early metal's d and 0.7 for a metal's p."}, "notes": ["Our DFT code projects the states on free atoms' orbitals, made orthogonal by Löwdin's method, and our own script averages over energy, so counts and shares are approximate.", "A shell's centre is the mean energy of the middle 80% of its filled states, over all its element's atoms, and its marks are the means around their 10% and 90% points. Its count includes its share of the bonds, so a formally empty shell has one too.", "Energies are from the Fermi level, and states are counted down to −12 eV, or −17 for Sn 5s and Sn 5p. A shell may have gaps between its marks, so its centre is a mean and needn't be a level. Weight in a distant band can pull a mark far out, and the centre too.", "Densities of states are of both spins, and are converged to about 5%, except beside narrow peaks and in dips. Those at the Fermi level are averaged over about 0.1 eV, so beside a steep edge they take in its tail.", "The rest of the states lies in shells that aren't named, such as most elements' outer s, or in no orbital, as between the atoms. Most metals' empty p shells aren't projected on, so their neighbours' counts and shares take in part of that weight.", "The empty d shell of Ca is projected on for the shares, and not for the counts.", "The d shell of Ca is wide enough to take in part of the neighbours' states, so its weight at the Fermi level can be too high.", "These states are calculated without spin–orbit coupling, which would split Sn 5p."], "caution": "The crystal's structure or ground state is in some doubt; see the notes after the results.", "structure": {"cell": {"a": 4.004, "b": 13.998, "c": 13.388}, "sites": [["Ca", "4c", 0, 0.1126, 0.25], ["Pd", "4a", 0, 0, 0], ["Pd", "8f", 0, 0.1949, 0.5653], ["Pd", "8f", 0, 0.452, 0.1448], ["Sn", "4c", 0, 0.8721, 0.25], ["Sn", "8f", 0, 0.3785, 0.5465]], "relaxed_in": "r²SCAN", "starting_structure": "a guess, made by putting other elements into a known structure and scaling its cell"}, "values": {"filled_shells": {"Pd 4d": {"electrons_per_atom": 9.4, "centre_eV": -3.11, "lower_mark_eV": -4.7, "upper_mark_eV": -1.6}, "Sn 5s": {"electrons_per_atom": 1.5, "centre_eV": -7.7, "lower_mark_eV": -9.3, "upper_mark_eV": -2.0}, "Sn 5p": {"electrons_per_atom": 2.8, "centre_eV": -3.17, "lower_mark_eV": -5.2, "upper_mark_eV": -0.5}}, "states_at_the_fermi_level_per_eV_per_atom": 0.4, "mean_states_per_eV_per_atom_in_ranges_from_the_fermi_level": {"−1.5 to 0 eV": 0.49, "−0.3 to 0 eV": 0.43, "0 to 0.3 eV": 0.38, "0 to 1.5 eV": 0.38}, "shares_at_the_fermi_level_percent": {"Sn 5p": 45, "Pd 4d": 32, "Ca 3d": 8, "Sn 5s": 5, "the rest": 10}, "states_at_the_fermi_level_per_eV_per_atom_of_its_element": {"Ca 3d": 0.29, "Pd 4d": 0.23, "Sn 5s": 0.056, "Sn 5p": 0.54}}, "ground_state": {"method": "r²SCAN", "program": "our DFT code", "energy_above_hull_meV_per_atom": 84, "magnetic_order": "none"}, "notes_on_the_results": {"notes": ["Within 1.5 eV of the Fermi level the density of states, per eV and atom and averaged over about 0.1 eV, is highest (0.82) at the lower end of that range. Within 1.5 eV of the Fermi level it is lowest (0.34) at +0.65 eV.", "The remaining notes are on the crystal's structure and ground state.", "The crystal's relaxation moved far from the starting structure."]}, "run_times": {"this_property": ["Our DFT code, r²SCAN single point with density of states, 2 runs (18 atoms, 243 k-points, 1,445-point k-mesh for the density of states): 2.4 to 3.1 min each on 16 vCPUs (Intel Xeon).", "Of these, the runs added for the analysis of the shells (methods run: r²SCAN) used 50 vCPU-minutes.", "Of these, the runs added for the analysis of the Fermi level (methods run: r²SCAN) used 39 vCPU-minutes.", "A calculation may also rest on runs that weren't added for it."]}}